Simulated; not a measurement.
{"formula": "Sr4In3Si", "space_group": "Pmm2", "property": "orbital make-up of the electronic states", "method": {"name": "r²SCAN, with Löwdin's projections of the states", "program": "our DFT code", "known_error": "In our tests on 61 crystals, our DFT code and VASP agreed within 0.05 eV on a centre and 1 point on a share nine times in ten, but another choice of orbitals often changes a share by 10 to 60% of itself, and typically moves a centre by 0.1 eV, or by 0.3 for an early metal's d and 0.7 for a metal's p."}, "notes": ["Our DFT code projects the states on free atoms' orbitals, made orthogonal by Löwdin's method, and our own script averages over energy, so counts and shares are approximate.", "A shell's centre is the mean energy of the middle 80% of its filled states, over all its element's atoms, and its marks are the means around their 10% and 90% points. Its count includes its share of the bonds, so a formally empty shell has one too.", "Energies are from the Fermi level, and states are counted down to −17 eV. A shell may have gaps between its marks, so its centre is a mean and needn't be a level. Weight in a distant band can pull a mark far out, and the centre too.", "Densities of states are of both spins, and are converged to about 5%, except beside narrow peaks and in dips. Those at the Fermi level are averaged over about 0.1 eV, so beside a steep edge they take in its tail.", "The rest of the states lies in shells that aren't named, such as most elements' outer s, or in no orbital, as between the atoms. Most metals' empty p shells aren't projected on, so their neighbours' counts and shares take in part of that weight.", "The empty d shell of Sr is projected on for the shares, and not for the counts.", "The d shell of Sr is wide enough to take in part of the neighbours' states, so its weight at the Fermi level can be too high.", "These states are calculated without spin–orbit coupling, which would split In 5p."], "caution": "The crystal's structure or ground state is in some doubt; see the notes after the results.", "values": {"filled_shells": {"In 5s": {"electrons_per_atom": 1.4, "centre_eV": -5.23, "lower_mark_eV": -7.3, "upper_mark_eV": -2.5}, "In 5p": {"electrons_per_atom": 2.8, "centre_eV": -1.45, "lower_mark_eV": -4.7, "upper_mark_eV": -0.3}, "Si 3p": {"electrons_per_atom": 3.7, "centre_eV": -1.5, "lower_mark_eV": -3.9, "upper_mark_eV": -0.5}}, "states_at_the_fermi_level_per_eV_per_atom": 0.27, "mean_states_per_eV_per_atom_in_ranges_from_the_fermi_level": {"−1.5 to 0 eV": 0.71, "−0.3 to 0 eV": 0.41, "0 to 0.3 eV": 0.41, "0 to 1.5 eV": 0.58}, "shares_at_the_fermi_level_percent": {"In 5p": 48, "Sr 4d": 39, "Si 3p": 7, "In 5s": 1, "the rest": 4}, "states_at_the_fermi_level_per_eV_per_atom_of_its_element": {"Sr 4d": 0.21, "In 5s": 0.01, "In 5p": 0.35, "Si 3p": 0.16}}, "structure": {"cell": {"a": 4.643, "b": 4.738, "c": 12.385}, "sites": [["Sr", "1a", 0, 0, 0], ["Sr", "1b", 0, 0.5, 0.4895], ["Sr", "1c", 0.5, 0, 0.2657], ["Sr", "1d", 0.5, 0.5, 0.7917], ["In", "1a", 0, 0, 0.7111], ["In", "1b", 0, 0.5, 0.1991], ["In", "1c", 0.5, 0, 0.5639], ["Si", "1d", 0.5, 0.5, 0.0663]], "relaxed_in": "r²SCAN", "starting_structure": "a guess, made by putting other elements into a known structure and scaling its cell"}, "ground_state": {"method": "r²SCAN", "program": "our DFT code", "energy_above_hull_meV_per_atom": 27, "magnetic_order": "antiferromagnetic"}, "notes_on_the_results": {"notes": ["Within 1.5 eV of the Fermi level the density of states, per eV and atom and averaged over about 0.1 eV, is highest (1.11) at −0.65 eV. It stays above half of that from −1.53 to −0.33 eV, which reaches beyond those 1.5 eV. Within 1.5 eV of the Fermi level it is lowest (0.25) at +0.05 eV.", "The remaining notes are on the crystal's structure and ground state.", "Only some starts reach its moments, and DFT often gives such a metal moments that the real one lacks, so this one's may not be real."]}, "run_times": {"this_property": ["Our DFT code, r²SCAN single point with density of states, 4 runs (16 atoms, 96 k-points, 588-point k-mesh for the density of states, spin-polarised): 2.7 to 3.2 min each on 16 vCPUs (AMD EPYC), summing to 12 min.", "Of these, the runs added for the analysis of the shells (methods run: r²SCAN) used 91 vCPU-minutes.", "Of these, the runs added for the analysis of the Fermi level (methods run: r²SCAN) used 96 vCPU-minutes.", "A calculation may also rest on runs that weren't added for it."]}}